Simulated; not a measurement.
{"series": "Clusters of 6 Sb atoms", "what_changes": "the substrate", "about": "These values are gathered from the members' own records, and the series may have further members that aren't given here. A pair of members is compared in the methods that have both. The methods disagree on it if two put it in opposite orders, each by more than any stated margin, and it's otherwise too close to tell if one is within that margin. Signs are counted likewise. A percentage is null where the mean size is within the margin. Agreement between methods doesn't show that they're right.", "quantities": [{"quantity": "heaped less flat, for the whole cluster (positive if flat is lower), in eV", "methods_and_checks": ["Slab DFT in our DFT code, on the lowest flat and heaped clusters that a search with learned potentials and DFT found. Each semilocal method relaxed those, and any hybrid's or VASP's values are single points. A positive binding is a gain. One that breaks or much stretches a bond of the slab counts as reacted, and is used only where no other was found, or where most clusters react. A cluster is heaped if an atom sits on top of others, or stands over 1.2 Å above one and clearly further from the slab, so an upright one counts. Any other is called flat, and can be tilted, puckered or even three-dimensional. Either may be a saddle. This method missed our own marks against measurements. In r²SCAN+rVV10, dimers' binding on metals had a median error of 47% (0.09 eV; always guessing the measured median gives 34%), too strong in 6 of 14, with the right sign in 10 of 11 changes over 0.1 eV. Lone atoms' binding, nearly all on metals, had a median error of 26% (0.53 eV; always guessing the measured median gives 15%), too strong in 21 of 26, with the right sign in 48 of 62 changes over 0.1 eV. Whether the flat cluster of six is the lower gave the observed wetting in 50 of 59 pairs, and wrongly said 'wets' in 9 and 'does not wet' in 0, while guessing that metals alone are wetted gets 50. No nitride, silica or passivated face was among these. The search can miss a form's lowest cluster, and the slab, its mesh or a sheet's cell can be too small. A search of twice the effort from another seed, on 25 random pairs whose surface mostly stays intact, ended over 0.1 eV lower for 8 of 129 structures and as much higher for 1 (by at most 1.2 eV, or 11% of that one's binding against free atoms). It found 6 forms that the first hadn't, and missed 3. With a denser mesh (and a metal one layer thicker) or a wider sheet, the binding per atom of 12 clusters of four against free atoms moved by at most 0.09 eV (2%). Heaped less flat moved by at most 0.11 eV (10% of its mean size), but for one case whose new search missed the lowest heap, by 2.0 eV."], "members": [{"member": "4H-SiC(0001), with one H on each top Si atom", "note": "Its flat form's atoms differ in height by 1.2 Å, so that form isn't a level layer. Its own record lists doubts.", "r²SCAN+rVV10": -1.93, "PBEsol": -1.97, "rev-vdW-DF2": -1.69, "HSE06+D3(BJ)": -1.98}, {"member": "Ag(111)", "note": "Its own record lists doubts.", "r²SCAN+rVV10": 1.05, "RPBE": 0.66, "PBEsol": 1.09}, {"member": "Al(111)", "r²SCAN+rVV10": 0.5, "RPBE": 0.47, "PBEsol": 0.57}, {"member": "Ir(111)", "note": "Its own record lists doubts.", "r²SCAN+rVV10": 3.32, "RPBE": 2.72, "PBEsol": 2.95}, {"member": "Mo(110)", "note": "Its own record lists doubts.", "r²SCAN+rVV10": 4.39, "RPBE": 3.84, "PBEsol": 4.19}, {"member": "Pt(111)", "note": "Its own record lists doubts.", "r²SCAN+rVV10": 4.8, "RPBE": 3.67, "PBEsol": 4.53}, {"member": "Rh(111)", "note": "Its own record lists doubts.", "PBEsol": 5.08, "r²SCAN+rVV10": 5.33, "RPBE": 4.35}, {"member": "Ru(0001)", "note": "Its own record lists doubts.", "r²SCAN+rVV10": 3.2, "RPBE": 2.74, "PBEsol": 2.95}, {"member": "Si(100)-(2×1), with one H on each dimer atom", "note": "Its flat form's atoms differ in height by 1.1 Å, so that form isn't a level layer. Its own record lists doubts.", "r²SCAN+rVV10": -2.19, "rev-vdW-DF2": -1.94, "HSE06+D3(BJ)": -2.48}, {"member": "Si(111), with one CH₃ on each top Si atom", "note": "A cluster on top may be only metastable, and bindings can't be compared between metals here. Its own record lists doubts.", "r²SCAN+rVV10": -1.95, "PBEsol": -2.3, "rev-vdW-DF2": -1.94, "HSE06+D3(BJ)": -2.09}, {"member": "Si(111), with one H on each top Si atom", "note": "Its flat form's atoms differ in height by 1.1 Å, so that form isn't a level layer. Its own record lists doubts.", "r²SCAN+rVV10": -1.99, "PBEsol": -1.98, "rev-vdW-DF2": -1.74, "HSE06+D3(BJ)": -2.06}, {"member": "Ta(110)", "r²SCAN+rVV10": 5.12, "RPBE": 4.4, "PBEsol": 4.8}, {"member": "Ti(0001)", "note": "Its own record lists doubts.", "PBEsol": 4.53}, {"member": "TiN(111), with a full layer of F in the places of the next N", "note": "Its own record lists doubts.", "r²SCAN+rVV10": -1.58, "RPBE": -1.46, "PBEsol": -1.79}, {"member": "TiN(111), with a full layer of NH in the places of the next N", "note": "Its flat form's atoms differ in height by 1.2 Å, so that form isn't a level layer. In RPBE a structure is from another search. Its own record lists doubts.", "r²SCAN+rVV10": -1.56, "RPBE": -1.63, "PBEsol": -1.64}, {"member": "TiN(111), with a full layer of O in the places of the next N", "note": "Its flat form's atoms differ in height by 1.0 Å, so that form isn't a level layer.", "r²SCAN+rVV10": -1.88, "PBEsol": -1.84}, {"member": "W(110), with half a layer of O in threefold hollows (2×1)", "note": "Its flat form's atoms differ in height by 1.1 Å, so that form isn't a level layer. Its own record lists doubts.", "r²SCAN+rVV10": 0.75, "RPBE": 0.28, "PBEsol": 0.78}, {"member": "bare GaAs(110)", "r²SCAN+rVV10": -0.5, "PBEsol": -0.45, "rev-vdW-DF2": -0.41, "HSE06+D3(BJ)": -0.5}, {"member": "bare GaN(10-10)", "note": "Its flat form's atoms differ in height by 0.9 Å, so that form isn't a level layer. Its own record lists doubts.", "r²SCAN+rVV10": -0.56, "PBEsol": -0.58, "rev-vdW-DF2": -0.58, "HSE06+D3(BJ)": -0.53}, {"member": "bare Ge(100), with buckled dimers (p(2×2))", "note": "Its own record lists doubts.", "r²SCAN+rVV10": 0.31, "PBEsol": 0.33, "rev-vdW-DF2": 0.3, "HSE06+D3(BJ)": 0.24}, {"member": "bare InP(110)", "r²SCAN+rVV10": -0.53, "PBEsol": -0.48, "rev-vdW-DF2": -0.45, "HSE06+D3(BJ)": -0.57}, {"member": "bare MgO(100)", "note": "Its flat form's atoms differ in height by 1.2 Å, so that form isn't a level layer. Its own record lists doubts.", "r²SCAN+rVV10": -1.77, "rev-vdW-DF2": -1.57, "HSE06+D3(BJ)": -1.77}, {"member": "bare RuAl(110)", "note": "Its own record lists doubts.", "PBEsol": 2.64, "r²SCAN+rVV10": 2.73, "RPBE": 2.26}, {"member": "bare RuO₂(110)", "note": "Its own record lists doubts.", "PBEsol": 0.83, "r²SCAN+rVV10": 1.02, "RPBE": 0.6}, {"member": "bare Si(100), with buckled dimers (p(2×2))", "note": "In PBEsol and rev-vdW-DF2 its lone adatom is another, from a wider search. Its own record lists doubts.", "r²SCAN+rVV10": 0.67, "PBEsol": 0.64, "rev-vdW-DF2": 0.56, "HSE06+D3(BJ)": 0.57}, {"member": "bare TaC(100)", "r²SCAN+rVV10": 0.68, "RPBE": 0.27, "PBEsol": 0.87}, {"member": "bare TiC(100)", "note": "Its own record lists doubts.", "r²SCAN+rVV10": 1.04, "RPBE": 0.8, "PBEsol": 1.12}, {"member": "bare TiN(100)", "r²SCAN+rVV10": -0.15, "RPBE": -0.11, "PBEsol": -0.07}, {"member": "bare TiN(111), ending in Ti", "note": "Its own record lists doubts.", "PBEsol": 4.45, "r²SCAN+rVV10": 4.81, "RPBE": 4.17}, {"member": "bare ZrN(100)", "note": "Its flat form's atoms differ in height by 0.9 Å, so that form isn't a level layer. Its own record lists doubts.", "r²SCAN+rVV10": 0.28, "RPBE": -0.22, "PBEsol": 0.25}, {"member": "bare cubic TaN(100), distorted", "note": "In r²SCAN+rVV10 and RPBE its lone adatom is another, from a wider search. Its own record lists doubts.", "PBEsol": 0.78, "r²SCAN+rVV10": 1.0}, {"member": "bare monoclinic HfO₂(-111)", "note": "Its flat form's atoms differ in height by 0.8 Å, so that form isn't a level layer. In PBEsol its lone adatom is another, from a wider search. Its own record lists doubts.", "r²SCAN+rVV10": -0.94, "PBEsol": -1.07, "rev-vdW-DF2": -1.04, "HSE06+D3(BJ)": -0.86}, {"member": "bare rutile TiO₂(110)", "note": "Its own record lists doubts.", "r²SCAN+rVV10": -0.91, "PBEsol": -1.05, "rev-vdW-DF2": -0.96, "HSE06+D3(BJ)": -0.76}, {"member": "bare tetragonal W₂N(001), of the β-Mo₂N type", "note": "Its own record lists doubts.", "PBEsol": 2.08, "r²SCAN+rVV10": 2.19, "RPBE": 1.65}, {"member": "bare wurtzite ZnO(10-10)", "note": "Its flat form's atoms differ in height by 1.0 Å, so that form isn't a level layer. Its own record lists doubts.", "r²SCAN+rVV10": 0.01, "PBEsol": -0.03, "rev-vdW-DF2": 0.04, "HSE06+D3(BJ)": 0.01}, {"member": "bare α-Al₂O₃(0001)", "note": "Its flat form's atoms differ in height by 1.3 Å, so that form isn't a level layer.", "r²SCAN+rVV10": -0.81, "PBEsol": -0.71, "rev-vdW-DF2": -0.63, "HSE06+D3(BJ)": -0.8}, {"member": "bare β-Mo₂N(001)", "note": "Its own record lists doubts.", "PBEsol": 1.63, "r²SCAN+rVV10": 1.62, "RPBE": 1.23}, {"member": "bare β-Si₃N₄(0001)", "note": "Its flat form's atoms differ in height by 0.8 Å, so that form isn't a level layer. Its own record lists doubts.", "r²SCAN+rVV10": 0.21, "PBEsol": 0.28, "rev-vdW-DF2": 0.41, "HSE06+D3(BJ)": 0.13}, {"member": "graphene", "note": "Its flat form's atoms differ in height by 1.1 Å, so that form isn't a level layer.", "r²SCAN+rVV10": -1.95, "PBEsol": -1.98, "rev-vdW-DF2": -1.7}, {"member": "hydroxylated monoclinic HfO₂(-111), with 2.3 terminal OH and 2.3 bridging OH per nm²", "r²SCAN+rVV10": -1.6, "rev-vdW-DF2": -1.63, "HSE06+D3(BJ)": -1.44}, {"member": "hydroxylated α-Al₂O₃(0001), with 15.3 bridging OH per nm²", "note": "Its flat form's atoms differ in height by 1.2 Å, so that form isn't a level layer.", "r²SCAN+rVV10": -1.76, "PBEsol": -1.73, "rev-vdW-DF2": -1.53, "HSE06+D3(BJ)": -1.79}, {"member": "monolayer 1T-HfS₂", "note": "Its flat form's atoms differ in height by 0.9 Å, so that form isn't a level layer. In PBEsol its lone adatom is another, from a wider search. Its own record lists doubts.", "r²SCAN+rVV10": -1.9, "PBEsol": -1.44, "rev-vdW-DF2": -1.4, "HSE06+D3(BJ)": -1.94}, {"member": "monolayer 1T-PtSe₂", "note": "Its flat form's atoms differ in height by 1.1 Å, so that form isn't a level layer. Its own record lists doubts.", "r²SCAN+rVV10": -1.81, "rev-vdW-DF2": -1.55, "HSE06+D3(BJ)": -1.67}, {"member": "monolayer 1T-SnS₂", "note": "Its flat form's atoms differ in height by 1.1 Å, so that form isn't a level layer.", "r²SCAN+rVV10": -1.93, "HSE06+D3(BJ)": -1.91}, {"member": "monolayer MoSe₂", "note": "Its flat form's atoms differ in height by 1.1 Å, so that form isn't a level layer. In PBEsol its lone adatom is another, from a wider search. Its own record lists doubts.", "r²SCAN+rVV10": -1.88, "PBEsol": -1.83, "rev-vdW-DF2": -1.61, "HSE06+D3(BJ)": -1.81}, {"member": "monolayer MoS₂", "note": "Its flat form's atoms differ in height by 1.1 Å, so that form isn't a level layer.", "r²SCAN+rVV10": -1.89, "PBEsol": -1.86, "rev-vdW-DF2": -1.61, "HSE06+D3(BJ)": -1.85}, {"member": "monolayer MoTe₂", "note": "Its flat form's atoms differ in height by 1.1 Å, so that form isn't a level layer.", "r²SCAN+rVV10": -1.83, "PBEsol": -1.73, "rev-vdW-DF2": -1.57, "HSE06+D3(BJ)": -1.72}, {"member": "monolayer WSe₂", "note": "Its flat form's atoms differ in height by 1.1 Å, so that form isn't a level layer. Its own record lists doubts.", "r²SCAN+rVV10": -1.9, "PBEsol": -1.87, "rev-vdW-DF2": -1.64, "HSE06+D3(BJ)": -1.85}, {"member": "monolayer WS₂", "note": "Its flat form's atoms differ in height by 1.1 Å, so that form isn't a level layer. Its own record lists doubts.", "r²SCAN+rVV10": -1.92, "PBEsol": -1.91, "rev-vdW-DF2": -1.65, "HSE06+D3(BJ)": -1.87}, {"member": "monolayer h-BN", "r²SCAN+rVV10": -1.91, "PBEsol": -2.32, "rev-vdW-DF2": -1.94, "HSE06+D3(BJ)": -2.02}, {"member": "α-cristobalite SiO₂(101) with 2.4 OSiMe₃ and 2.4 OH per nm²", "note": "Its flat form's atoms differ in height by 2.2 Å, so that form isn't a level layer. Its heaped form reaches 1.8 Å deeper than the flat one, into the surface or a hollow of it, and so isn't a mound on top. Its own record lists doubts.", "r²SCAN+rVV10": -2.18, "PBEsol": -1.99, "rev-vdW-DF2": -1.92, "HSE06+D3(BJ)": -2.44}, {"member": "α-cristobalite SiO₂(101) with 4.9 F per nm²", "note": "Its flat form's atoms differ in height by 1.6 Å, so that form isn't a level layer.", "r²SCAN+rVV10": -2.0, "PBEsol": -2.0, "rev-vdW-DF2": -1.77, "HSE06+D3(BJ)": -2.11}, {"member": "α-cristobalite SiO₂(101) with 4.9 single silanols per nm²", "note": "Its flat form's atoms differ in height by 1.8 Å, so that form isn't a level layer.", "r²SCAN+rVV10": -1.96, "PBEsol": -2.0, "rev-vdW-DF2": -1.73, "HSE06+D3(BJ)": -2.06}, {"member": "β-Si₃N₄(10-10) with 4.5 NH₂ and 4.5 NH per nm²", "note": "Its flat form's atoms differ in height by 2.0 Å, so that form isn't a level layer.", "r²SCAN+rVV10": -1.18, "PBEsol": -1.21, "rev-vdW-DF2": -1.05, "HSE06+D3(BJ)": -1.26}], "agreement": {"all methods": {"on_each_member's_sign": {"agree": 51, "disagree": 1, "too_close_to_tell": 1}, "on_each_pair's_order": {"agree": 1131, "disagree": 31, "too_close_to_tell": 105}}, "PBEsol against r²SCAN+rVV10": {"on_each_member's_sign": {"agree": 47, "disagree": 0, "too_close_to_tell": 1}, "on_each_pair's_order": {"agree": 1033, "disagree": 12, "too_close_to_tell": 83}, "mean_difference": -0.0515, "mean_absolute_difference_as_percent_of_the_mean_size": 7.0, "mean_absolute_difference_in_changes_between_members_as_percent_of_their_mean_size": 7.6}, "rev-vdW-DF2 against r²SCAN+rVV10": {"on_each_member's_sign": {"agree": 29, "disagree": 0, "too_close_to_tell": 1}, "on_each_pair's_order": {"agree": 354, "disagree": 12, "too_close_to_tell": 69}, "mean_difference": 0.154, "mean_absolute_difference_as_percent_of_the_mean_size": 12.4, "mean_absolute_difference_in_changes_between_members_as_percent_of_their_mean_size": 18.3}, "HSE06+D3(BJ) against r²SCAN+rVV10": {"on_each_member's_sign": {"agree": 29, "disagree": 0, "too_close_to_tell": 1}, "on_each_pair's_order": {"agree": 375, "disagree": 1, "too_close_to_tell": 59}, "mean_difference": -0.022, "mean_absolute_difference_as_percent_of_the_mean_size": 5.8, "mean_absolute_difference_in_changes_between_members_as_percent_of_their_mean_size": 13.6}, "RPBE against r²SCAN+rVV10": {"on_each_member's_sign": {"agree": 19, "disagree": 1}, "on_each_pair's_order": {"agree": 178, "disagree": 4, "too_close_to_tell": 8}, "mean_difference": -0.443, "mean_absolute_difference_as_percent_of_the_mean_size": 19.9, "mean_absolute_difference_in_changes_between_members_as_percent_of_their_mean_size": 13.9}}}, {"quantity": "binding per atom, against lone adatoms, in eV", "methods_and_checks": ["Slab DFT in our DFT code, on the lowest flat and heaped clusters that a search with learned potentials and DFT found. Each semilocal method relaxed those, and any hybrid's or VASP's values are single points. A positive binding is a gain. One that breaks or much stretches a bond of the slab counts as reacted, and is used only where no other was found, or where most clusters react. A cluster is heaped if an atom sits on top of others, or stands over 1.2 Å above one and clearly further from the slab, so an upright one counts. Any other is called flat, and can be tilted, puckered or even three-dimensional. Either may be a saddle. This method missed our own marks against measurements. In r²SCAN+rVV10, dimers' binding on metals had a median error of 47% (0.09 eV; always guessing the measured median gives 34%), too strong in 6 of 14, with the right sign in 10 of 11 changes over 0.1 eV. Lone atoms' binding, nearly all on metals, had a median error of 26% (0.53 eV; always guessing the measured median gives 15%), too strong in 21 of 26, with the right sign in 48 of 62 changes over 0.1 eV. Whether the flat cluster of six is the lower gave the observed wetting in 50 of 59 pairs, and wrongly said 'wets' in 9 and 'does not wet' in 0, while guessing that metals alone are wetted gets 50. No nitride, silica or passivated face was among these. The search can miss a form's lowest cluster, and the slab, its mesh or a sheet's cell can be too small. A search of twice the effort from another seed, on 25 random pairs whose surface mostly stays intact, ended over 0.1 eV lower for 8 of 129 structures and as much higher for 1 (by at most 1.2 eV, or 11% of that one's binding against free atoms). It found 6 forms that the first hadn't, and missed 3. With a denser mesh (and a metal one layer thicker) or a wider sheet, the binding per atom of 12 clusters of four against free atoms moved by at most 0.09 eV (2%). Heaped less flat moved by at most 0.11 eV (10% of its mean size), but for one case whose new search missed the lowest heap, by 2.0 eV."], "members": [{"member": "4H-SiC(0001), with one H on each top Si atom", "note": "Its flat form's atoms differ in height by 1.2 Å, so that form isn't a level layer. Its own record lists doubts.", "r²SCAN+rVV10": 2.18, "PBEsol": 2.55, "rev-vdW-DF2": 2.32, "HSE06+D3(BJ)": 2.18}, {"member": "Ag(111)", "note": "Its own record lists doubts.", "r²SCAN+rVV10": 0.42, "RPBE": 0.39, "PBEsol": 0.43}, {"member": "Al(111)", "r²SCAN+rVV10": -0.21, "RPBE": -0.25, "PBEsol": -0.16}, {"member": "Ir(111)", "note": "Its own record lists doubts.", "r²SCAN+rVV10": -0.26, "RPBE": -0.27, "PBEsol": -0.23}, {"member": "Mo(110)", "note": "Its own record lists doubts.", "r²SCAN+rVV10": -0.19, "RPBE": -0.19, "PBEsol": -0.14}, {"member": "Pt(111)", "note": "Its own record lists doubts.", "r²SCAN+rVV10": -0.55, "RPBE": -0.54, "PBEsol": -0.49}, {"member": "Rh(111)", "note": "Its own record lists doubts.", "PBEsol": -0.12, "r²SCAN+rVV10": -0.13, "RPBE": -0.15}, {"member": "Ru(0001)", "note": "Its own record lists doubts.", "r²SCAN+rVV10": -0.04, "RPBE": -0.06, "PBEsol": 0.0}, {"member": "Si(100)-(2×1), with one H on each dimer atom", "note": "Its flat form's atoms differ in height by 1.1 Å, so that form isn't a level layer. Its own record lists doubts.", "r²SCAN+rVV10": 2.13, "PBEsol": 1.81, "rev-vdW-DF2": 2.03, "HSE06+D3(BJ)": 2.06}, {"member": "Si(111), with one CH₃ on each top Si atom", "note": "A cluster on top may be only metastable, and bindings can't be compared between metals here. Its own record lists doubts.", "r²SCAN+rVV10": 2.17, "PBEsol": 2.56, "rev-vdW-DF2": 2.32, "HSE06+D3(BJ)": 2.2}, {"member": "Si(111), with one H on each top Si atom", "note": "Its flat form's atoms differ in height by 1.1 Å, so that form isn't a level layer. Its own record lists doubts.", "r²SCAN+rVV10": 2.17, "PBEsol": 2.5, "rev-vdW-DF2": 2.29, "HSE06+D3(BJ)": 2.16}, {"member": "Ta(110)", "r²SCAN+rVV10": -0.04, "RPBE": -0.06, "PBEsol": 0.01}, {"member": "Ti(0001)", "note": "Its own record lists doubts.", "r²SCAN+rVV10": -0.14, "RPBE": -0.12}, {"member": "TiN(111), with a full layer of F in the places of the next N", "note": "Its own record lists doubts.", "r²SCAN+rVV10": 2.18, "RPBE": 2.05, "PBEsol": 2.57}, {"member": "TiN(111), with a full layer of NH in the places of the next N", "note": "Its flat form's atoms differ in height by 1.2 Å, so that form isn't a level layer. In RPBE a structure is from another search. Its own record lists doubts.", "r²SCAN+rVV10": 1.85, "RPBE": 1.93, "PBEsol": 1.5}, {"member": "TiN(111), with a full layer of O in the places of the next N", "note": "Its flat form's atoms differ in height by 1.0 Å, so that form isn't a level layer.", "r²SCAN+rVV10": 1.8, "RPBE": 1.75, "PBEsol": 1.67}, {"member": "W(110)", "note": "Its own record lists doubts.", "r²SCAN+rVV10": -0.18, "RPBE": -0.17, "PBEsol": -0.12}, {"member": "W(110), with half a layer of O in threefold hollows (2×1)", "note": "Its flat form's atoms differ in height by 1.1 Å, so that form isn't a level layer. Its own record lists doubts.", "r²SCAN+rVV10": -0.27, "RPBE": -0.26, "PBEsol": -0.26}, {"member": "a free monolayer of MoS₂, with one top S in 16 missing", "note": "The lone adatom sits in the cell's one vacancy, so a binding against lone adatoms or smaller clusters sets one cluster on one vacancy against parts that each have their own. It's far weaker than the binding of an atom that arrives over the perfect sheet, and a negative value doesn't mean that the atoms repel. Its flat form's atoms differ in height by 1.1 Å, so that form isn't a level layer. Its own record lists doubts.", "r²SCAN+rVV10": -0.57, "PBEsol": -0.7, "rev-vdW-DF2": -0.56, "HSE06+D3(BJ)": -0.97}, {"member": "bare CoSi₂(111), ending in a Si–Co–Si trilayer", "note": "Its own record lists doubts.", "r²SCAN+rVV10": -0.59, "RPBE": -0.55}, {"member": "bare GaAs(110)", "r²SCAN+rVV10": 0.96, "PBEsol": 0.89, "rev-vdW-DF2": 0.85, "HSE06+D3(BJ)": 1.02}, {"member": "bare GaN(10-10)", "note": "Its flat form's atoms differ in height by 0.9 Å, so that form isn't a level layer. Its own record lists doubts.", "r²SCAN+rVV10": 0.92, "PBEsol": 1.06, "rev-vdW-DF2": 0.94, "HSE06+D3(BJ)": 1.01}, {"member": "bare Ge(100), with buckled dimers (p(2×2))", "note": "Its own record lists doubts.", "r²SCAN+rVV10": 0.59, "PBEsol": 0.58, "rev-vdW-DF2": 0.43, "HSE06+D3(BJ)": 0.68}, {"member": "bare InP(110)", "r²SCAN+rVV10": 0.86, "PBEsol": 0.88, "rev-vdW-DF2": 0.81, "HSE06+D3(BJ)": 0.94}, {"member": "bare MgO(100)", "note": "Its flat form's atoms differ in height by 1.2 Å, so that form isn't a level layer. Its own record lists doubts.", "r²SCAN+rVV10": 1.71, "PBEsol": 1.91, "rev-vdW-DF2": 1.82, "HSE06+D3(BJ)": 1.69}, {"member": "bare RuAl(110)", "note": "Its own record lists doubts.", "PBEsol": 0.06, "RPBE": 0.02}, {"member": "bare RuO₂(110)", "note": "Its own record lists doubts.", "PBEsol": 0.46, "r²SCAN+rVV10": 0.45, "RPBE": 0.51}, {"member": "bare Si(100), with buckled dimers (p(2×2))", "note": "In PBEsol and rev-vdW-DF2 its lone adatom is another, from a wider search. Its own record lists doubts.", "r²SCAN+rVV10": 0.57, "PBEsol": 0.48, "rev-vdW-DF2": 0.62, "HSE06+D3(BJ)": 0.68}, {"member": "bare TaC(100)", "r²SCAN+rVV10": -0.27, "RPBE": -0.19, "PBEsol": -0.27}, {"member": "bare TiC(100)", "note": "Its own record lists doubts.", "r²SCAN+rVV10": 0.52, "RPBE": 0.48, "PBEsol": 0.52}, {"member": "bare TiN(100)", "r²SCAN+rVV10": 0.15, "RPBE": 0.35, "PBEsol": 0.17}, {"member": "bare TiN(111), ending in Ti", "note": "Its own record lists doubts.", "PBEsol": -0.01, "r²SCAN+rVV10": -0.04, "RPBE": -0.08}, {"member": "bare ZrN(100)", "note": "Its flat form's atoms differ in height by 0.9 Å, so that form isn't a level layer. Its own record lists doubts.", "r²SCAN+rVV10": -0.14, "RPBE": 0.03, "PBEsol": -0.12}, {"member": "bare cubic TaN(100), distorted", "note": "In r²SCAN+rVV10 and RPBE its lone adatom is another, from a wider search. Its own record lists doubts.", "PBEsol": 0.35, "r²SCAN+rVV10": 0.39, "RPBE": 0.49}, {"member": "bare monoclinic HfO₂(-111)", "note": "Its flat form's atoms differ in height by 0.8 Å, so that form isn't a level layer. In PBEsol its lone adatom is another, from a wider search. Its own record lists doubts.", "r²SCAN+rVV10": 1.34, "PBEsol": 1.45, "rev-vdW-DF2": 1.42, "HSE06+D3(BJ)": 1.35}, {"member": "bare rutile TiO₂(110)", "note": "Its own record lists doubts.", "r²SCAN+rVV10": 1.19, "PBEsol": 1.11, "rev-vdW-DF2": 1.04, "HSE06+D3(BJ)": 1.88}, {"member": "bare tetragonal W₂N(001), of the β-Mo₂N type", "note": "Its own record lists doubts.", "PBEsol": -0.55, "r²SCAN+rVV10": -0.6, "RPBE": -0.57}, {"member": "bare wurtzite ZnO(10-10)", "note": "Its flat form's atoms differ in height by 1.0 Å, so that form isn't a level layer. Its own record lists doubts.", "r²SCAN+rVV10": 1.0, "PBEsol": 1.17, "rev-vdW-DF2": 1.01, "HSE06+D3(BJ)": 1.1}, {"member": "bare α-Al₂O₃(0001)", "note": "Its flat form's atoms differ in height by 1.3 Å, so that form isn't a level layer.", "r²SCAN+rVV10": 1.46, "PBEsol": 1.64, "rev-vdW-DF2": 1.45, "HSE06+D3(BJ)": 1.55}, {"member": "bare β-Mo₂N(001)", "note": "Its own record lists doubts.", "PBEsol": -0.49, "r²SCAN+rVV10": -0.54, "RPBE": -0.48}, {"member": "bare β-Si₃N₄(0001)", "note": "Its flat form's atoms differ in height by 0.8 Å, so that form isn't a level layer. Its own record lists doubts.", "r²SCAN+rVV10": 0.56, "PBEsol": 0.58, "rev-vdW-DF2": 0.62, "HSE06+D3(BJ)": 0.63}, {"member": "graphene", "note": "Its flat form's atoms differ in height by 1.1 Å, so that form isn't a level layer.", "r²SCAN+rVV10": 2.16, "PBEsol": 2.56, "rev-vdW-DF2": 2.31}, {"member": "hydroxylated monoclinic HfO₂(-111), with 2.3 terminal OH and 2.3 bridging OH per nm²", "r²SCAN+rVV10": 1.54, "PBEsol": 1.8, "rev-vdW-DF2": 1.61, "HSE06+D3(BJ)": 1.51}, {"member": "hydroxylated α-Al₂O₃(0001), with 15.3 bridging OH per nm²", "note": "Its flat form's atoms differ in height by 1.2 Å, so that form isn't a level layer.", "r²SCAN+rVV10": 1.91, "PBEsol": 2.04, "rev-vdW-DF2": 1.9, "HSE06+D3(BJ)": 1.89}, {"member": "monolayer 1T-HfS₂", "note": "Its flat form's atoms differ in height by 0.9 Å, so that form isn't a level layer. In PBEsol its lone adatom is another, from a wider search. Its own record lists doubts.", "r²SCAN+rVV10": 1.87, "PBEsol": 1.64, "rev-vdW-DF2": 1.73, "HSE06+D3(BJ)": 1.77}, {"member": "monolayer 1T-PtSe₂", "note": "Its flat form's atoms differ in height by 1.1 Å, so that form isn't a level layer. Its own record lists doubts.", "r²SCAN+rVV10": 1.77, "PBEsol": 1.83, "rev-vdW-DF2": 1.73, "HSE06+D3(BJ)": 1.79}, {"member": "monolayer 1T-SnS₂", "note": "Its flat form's atoms differ in height by 1.1 Å, so that form isn't a level layer.", "r²SCAN+rVV10": 1.56, "PBEsol": 1.15, "rev-vdW-DF2": 1.03, "HSE06+D3(BJ)": 1.64}, {"member": "monolayer MoSe₂", "note": "Its flat form's atoms differ in height by 1.1 Å, so that form isn't a level layer. In PBEsol its lone adatom is another, from a wider search. Its own record lists doubts.", "r²SCAN+rVV10": 2.1, "PBEsol": 2.33, "rev-vdW-DF2": 2.2, "HSE06+D3(BJ)": 2.07}, {"member": "monolayer MoS₂", "note": "Its flat form's atoms differ in height by 1.1 Å, so that form isn't a level layer.", "r²SCAN+rVV10": 2.09, "PBEsol": 2.18, "rev-vdW-DF2": 2.03, "HSE06+D3(BJ)": 2.06}, {"member": "monolayer MoTe₂", "note": "Its flat form's atoms differ in height by 1.1 Å, so that form isn't a level layer.", "r²SCAN+rVV10": 1.97, "PBEsol": 2.07, "rev-vdW-DF2": 1.96, "HSE06+D3(BJ)": 1.89}, {"member": "monolayer WSe₂", "note": "Its flat form's atoms differ in height by 1.1 Å, so that form isn't a level layer. Its own record lists doubts.", "r²SCAN+rVV10": 2.11, "PBEsol": 2.41, "rev-vdW-DF2": 2.21, "HSE06+D3(BJ)": 2.07}, {"member": "monolayer WS₂", "note": "Its flat form's atoms differ in height by 1.1 Å, so that form isn't a level layer. Its own record lists doubts.", "r²SCAN+rVV10": 2.12, "PBEsol": 2.44, "rev-vdW-DF2": 2.23, "HSE06+D3(BJ)": 2.09}, {"member": "monolayer h-BN", "r²SCAN+rVV10": 2.16, "PBEsol": 2.56, "rev-vdW-DF2": 2.31, "HSE06+D3(BJ)": 2.19}, {"member": "α-cristobalite SiO₂(101) with 2.4 OSiMe₃ and 2.4 OH per nm²", "note": "In r²SCAN+rVV10 the lone adatom has sunk into the surface, while 5 of the 6 atoms of the cluster that the energies use lie over 1.5 Å higher. So its bindings against lone adatoms include the cost of bringing those up, and don't say how atoms bind when they meet on top of the surface. Its flat form's atoms differ in height by 2.2 Å, so that form isn't a level layer. Its heaped form reaches 1.8 Å deeper than the flat one, into the surface or a hollow of it, and so isn't a mound on top. Its own record lists doubts.", "r²SCAN+rVV10": 2.08, "PBEsol": 2.58, "rev-vdW-DF2": 2.23, "HSE06+D3(BJ)": 2.05}, {"member": "α-cristobalite SiO₂(101) with 4.9 F per nm²", "note": "Its flat form's atoms differ in height by 1.6 Å, so that form isn't a level layer.", "r²SCAN+rVV10": 2.14, "PBEsol": 2.57, "rev-vdW-DF2": 2.29, "HSE06+D3(BJ)": 2.15}, {"member": "α-cristobalite SiO₂(101) with 4.9 single silanols per nm²", "note": "Its flat form's atoms differ in height by 1.8 Å, so that form isn't a level layer.", "r²SCAN+rVV10": 2.14, "PBEsol": 2.57, "rev-vdW-DF2": 2.28, "HSE06+D3(BJ)": 2.13}, {"member": "β-Si₃N₄(10-10) with 4.5 NH₂ and 4.5 NH per nm²", "note": "Its flat form's atoms differ in height by 2.0 Å, so that form isn't a level layer.", "r²SCAN+rVV10": 1.96, "PBEsol": 2.08, "rev-vdW-DF2": 1.95, "HSE06+D3(BJ)": 1.91}]}]}